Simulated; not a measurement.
{"series": "Adsorption of ammonia and the primary amines, RNH2, on a free monolayer of MoS₂, beyond DFT", "what_changes": "the group R", "about": "These values are gathered from the members' own records, and the series may have further members that aren't given here. A pair of members is compared in the methods that have both. The methods disagree on it if two put it in opposite orders, each by more than any stated margin, and it's otherwise too close to tell if one is within that margin. Signs are counted likewise. A percentage is null where the mean size is within the margin. Agreement between methods doesn't show that they're right.", "quantities": [{"quantity": "adsorption energy, in eV", "methods_and_checks": ["Plane-wave PAW DFT, with one adsorbate in a periodic slab's cell. A learned potential proposed the poses, r²SCAN+rVV10 relaxed the best, and the other functionals took its lowest structure, which they relaxed again on metals and left as it was elsewhere, so another form may be lower in them. Each value is for the lowest structure found in which the adsorbate stays whole, counted from the clean slab and the free adsorbate, and is negative for binding. A member that reacted in every start, or in effect in its lowest structure, is missing. Reactions weren't searched for and no barrier was calculated, so a member with no remark on a lower product may be only metastable too. Members can also differ in their cell, as each one's coverage shows, and unlike surfaces in their slab's thickness and in how fully they're ended. The methods beyond DFT are single points on r²SCAN+rVV10's structures. The RPA takes the whole slab and PBEsol's orbitals, and rSE adds renormalised single excitations. A CCSD(T)-corrected value is RPA+rSE's on the slab, or failing that r²SCAN+rVV10's, plus CCSD(T)'s difference from it on a capped cluster."], "members": [{"member": "NH3", "note": "0.7 per nm²; no bond to the surface; in r²SCAN+rVV10 its class is unchecked against measurements; in RPA+rSE its class is unchecked against measurements; a value beyond DFT has a doubt", "RPA+rSE": -0.18, "RPA": -0.09, "r²SCAN+rVV10": -0.17, "rev-vdW-DF2": -0.17, "RPBE-D3": -0.15, "HSE06-D3": -0.19, "ωB97M-V": -0.18}, {"member": "aniline", "note": "0.7 per nm²; no bond to the surface; in r²SCAN+rVV10 its class is unchecked against measurements; in RPA+rSE its class is unchecked against measurements", "RPA+rSE": -0.64, "RPA": -0.53, "r²SCAN+rVV10": -0.64, "rev-vdW-DF2": -0.61, "RPBE-D3": -0.68, "HSE06-D3": -0.85, "ωB97M-V": -0.75}], "agreement": {"margin": 0.05, "all methods": {"on_each_member's_sign": {"agree": 2, "disagree": 0}, "on_each_pair's_order": {"agree": 1, "disagree": 0}}, "RPA against RPA+rSE": {"on_each_member's_sign": {"agree": 2, "disagree": 0}, "on_each_pair's_order": {"agree": 1, "disagree": 0}, "mean_difference": 0.1, "mean_absolute_difference_as_percent_of_the_mean_size": 24.4, "mean_absolute_difference_in_changes_between_members_as_percent_of_their_mean_size": 4.3}, "r²SCAN+rVV10 against RPA+rSE": {"on_each_member's_sign": {"agree": 2, "disagree": 0}, "on_each_pair's_order": {"agree": 1, "disagree": 0}, "mean_difference": 0.005, "mean_absolute_difference_as_percent_of_the_mean_size": 1.2, "mean_absolute_difference_in_changes_between_members_as_percent_of_their_mean_size": 2.2}, "rev-vdW-DF2 against RPA+rSE": {"on_each_member's_sign": {"agree": 2, "disagree": 0}, "on_each_pair's_order": {"agree": 1, "disagree": 0}, "mean_difference": 0.02, "mean_absolute_difference_as_percent_of_the_mean_size": 4.9, "mean_absolute_difference_in_changes_between_members_as_percent_of_their_mean_size": 4.3}, "RPBE-D3 against RPA+rSE": {"on_each_member's_sign": {"agree": 2, "disagree": 0}, "on_each_pair's_order": {"agree": 1, "disagree": 0}, "mean_difference": -0.005, "mean_absolute_difference_as_percent_of_the_mean_size": 8.5, "mean_absolute_difference_in_changes_between_members_as_percent_of_their_mean_size": 15.2}, "HSE06-D3 against RPA+rSE": {"on_each_member's_sign": {"agree": 2, "disagree": 0}, "on_each_pair's_order": {"agree": 1, "disagree": 0}, "mean_difference": -0.11, "mean_absolute_difference_as_percent_of_the_mean_size": 26.8, "mean_absolute_difference_in_changes_between_members_as_percent_of_their_mean_size": 43.5}, "ωB97M-V against RPA+rSE": {"on_each_member's_sign": {"agree": 2, "disagree": 0}, "on_each_pair's_order": {"agree": 1, "disagree": 0}, "mean_difference": -0.055, "mean_absolute_difference_as_percent_of_the_mean_size": 13.4, "mean_absolute_difference_in_changes_between_members_as_percent_of_their_mean_size": 23.9}}}]}